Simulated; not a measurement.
{"property": "how strain changes a point defect's energies", "host": "monoclinic ZrO2", "formula": "ZrO2", "defect": "an interstitial N", "symbol": "N_i", "method": "Plane-wave PAW DFT, in a supercell of 144 sites with one k-point away from Γ, Gaussian smearing of 0.01 eV and no symmetry, at 0 K and without vibrations, dispersion or spin–orbit coupling. Each charge starts from its own lowest site, structure and spin, which a search of many sites, rebonded shapes and random moves had found in r²SCAN and HSE06, without strain. HSE06 relaxed the atoms to 0.005 eV/Å without strain, and to 0.01 at each strain of the series. DD-r²SCAN and r²SCAN each moved the atoms again, without strain. Each method has its own lattice and elastic constants, and its cutoff's middle is 510 eV in HSE06, 570 eV in DD-r²SCAN and 570 eV in r²SCAN. DD-r²SCAN is a dielectric-dependent global hybrid on r²SCAN, whose 20.6% of exact exchange is the inverse of r²SCAN's optical permittivity. Each relaxed cell was searched for lower electronic states, with an open shell's net spin held. A strained one starts from the unstrained structure and magnetic order, so another form may come lower under strain. Dipoles come from the stress less the perfect supercell's, averaged over the defect's own symmetry. Charged formation energies have Kumagai and Oba's correction, with r²SCAN's static permittivity and its slope in the strain. Their dipoles take the band edge's own slope, in place of the program's estimated offset.", "known_error": "Against measurements, and as a share of their mean size, HSE06 missed the volumes of 12 dopants in Si, Ge, GaAs and diamond by 20% on average, the pressure shifts of 16 levels in Si, Ge, GaAs and InP by 19%, and the traceless dipoles of 6 defects in Si and diamond by 26%, with every clear sign right. Most of those levels' shifts are largely the band's own. No other host was checked, and so no oxide or nitride.", "definitions": "Strain and stress are positive in tension. The conventional cell's a lies along x and its b in the plane of x and y, and tensors are listed as xx, yy, zz, yz, xz and xy. The elastic dipole is minus the formation energy's slope in the strain, with the atoms' chemical potentials fixed. The relaxation volume is that energy's slope in the pressure, where 1 Å³ is 6.24 meV/GPa. It's the crystal's change of volume at a fixed number of sites. An atom's listed neighbours are only its nearest, and may leave out bonds that are over about a tenth longer. A charged defect's values depend on where its electrons go, and have the Fermi level tied to the valence band's top unless they name the conduction band. Where a strain splits either edge, dipoles and slopes take its mean, while the series takes the highest valence state and the lowest conduction one. Under biaxial strain the crystal is a film on the named plane with a free face, and under uniaxial stress a bar along the named direction with free sides, both by linear elasticity. The values hold only for the printed form and its copies under the host's symmetry. Any form on an unlike site or along an unlike bond wasn't strained, though it can lie close in energy and have slopes of the other sign.", "notes": ["By the search it can also take the charge -3, +3 and +5, at which it wasn't strained.", "All the methods share a supercell and k-point that needn't have the host's symmetry. Where an unpaired electron has nearly equal orbitals to choose from, that can pick one or turn the dipole."], "host_crystal": {"space_group": "P2_1/c", "a_b_c_Å": {"HSE06": [5.15, 5.197, 5.323], "DD-r²SCAN": [5.135, 5.199, 5.305], "r²SCAN": [5.153, 5.225, 5.33]}, "β_in_HSE06_degrees": 99.6, "volume_per_atom_Å3": {"HSE06": 11.71, "DD-r²SCAN": 11.65, "r²SCAN": 11.8}, "bulk_modulus_GPa": {"HSE06": 203, "DD-r²SCAN": 185, "r²SCAN": 176}, "elastic_constants_in_HSE06_GPa": {"C11": 344, "C12": 177, "C13": 107, "C15": 45, "C22": 393, "C23": 170, "C25": -6, "C33": 293, "C35": 1, "C44": 87, "C46": -10, "C55": 92, "C66": 130}, "band_gap_eV": {"HSE06": 5.3, "DD-r²SCAN": 6.02, "r²SCAN": 4.15}, "gap_under_pressure_meV_per_GPa": {"HSE06": -3.6, "DD-r²SCAN": 1.9, "r²SCAN": 0.8}, "dipole_to_add_per_unit_charge_for_the_conduction_band_in_HSE06_eV": [0.1, 3.7, -3.5, 0.0, -2.1, 0.0]}, "states": [{"charge": 2, "net_spin_μB": 1, "structure_in_HSE06": {"point_group_within_0.04_Å": "1", "in_words": "One N lies between the sites, with 2 O at 1.34 to 1.35 Å. The host's other largest moves are O by 0.40 Å, O by 0.40 Å and Zr by 0.34 Å. The largest moments, in μB, are 0.58 on N, 0.16 on O and 0.13 on O.", "nearest_atoms_Å": ["N 0.00 0.00 0.00", "O 0.32 0.87 -0.97", "O 0.64 -1.17 -0.24", "Zr 2.37 0.00 -1.08"]}, "Bader_charges_and_volumes_in_HSE06": "N +0.22 e and 7.6 Å³; the perfect host's O -1.36 e and 12.7 Å³; the perfect host's Zr +2.73 e and 9.8 Å³", "elastic_dipole_eV": {"HSE06": [5.1, 11.0, 7.3, -0.2, 1.6, 1.5], "DD-r²SCAN": [3.9, 10.9, 5.0, -0.3, 1.8, 1.6], "r²SCAN": [4.2, 10.7, 5.2, -0.4, 1.7, 1.5]}, "relaxation_volume_Å3": {"HSE06": 5.2, "DD-r²SCAN": 3.5, "r²SCAN": 4.0}, "relaxation_volume_with_the_Fermi_level_at_the_conduction_band_Å3": {"HSE06": 4.1, "DD-r²SCAN": 4.1, "r²SCAN": 4.3}, "slopes_of_the_formation_energy": {"meV_per_%_of_biaxial_strain": {"(0 0 1)": {"HSE06": -86, "DD-r²SCAN": -92, "r²SCAN": -90}}, "meV_per_%_of_strain_under_uniaxial_stress": {"[1 0 0]": {"HSE06": 11, "DD-r²SCAN": 20, "r²SCAN": 16}}}}, {"charge": 1, "net_spin_μB": 0, "structure_in_HSE06": {"point_group_within_0.1_Å": "1", "in_words": "One N lies between the sites, with 2 O at 1.43 to 1.46 Å and 1 Zr at 2.15 Å. The host's other largest moves are O by 0.39 Å.", "nearest_atoms_Å": ["N 0.00 0.00 0.00", "O -0.20 0.81 -1.20", "O 0.22 -1.34 -0.44", "Zr 1.81 0.04 -1.15"]}, "Bader_charges_and_volumes_in_HSE06": "N -0.16 e and 8.5 Å³", "elastic_dipole_eV": {"HSE06": [4.0, 7.5, 2.6, -0.4, 3.9, 3.1], "DD-r²SCAN": [3.9, 7.1, 2.2, -0.6, 4.0, 3.3], "r²SCAN": [4.4, 7.2, 2.6, -0.6, 3.7, 3.2]}, "relaxation_volume_Å3": {"HSE06": 2.4, "DD-r²SCAN": 1.6, "r²SCAN": 2.2}, "relaxation_volume_with_the_Fermi_level_at_the_conduction_band_Å3": {"HSE06": 1.8, "DD-r²SCAN": 1.9, "r²SCAN": 2.3}, "slopes_of_the_formation_energy": {"meV_per_%_of_biaxial_strain": {"(0 0 1)": {"HSE06": -74, "DD-r²SCAN": -74, "r²SCAN": -76}}, "meV_per_%_of_strain_under_uniaxial_stress": {"[1 0 0]": {"HSE06": 13, "DD-r²SCAN": 15, "r²SCAN": 9}}}}, {"charge": -1, "net_spin_μB": 0, "structure_in_HSE06": {"point_group_within_0.1_Å": "1", "in_words": "One N has 1 O at 1.46 Å and 3 Zr at 2.10 to 2.15 Å, and lies 0.61 Å from a site of O, which in the perfect crystal has 3 neighbours at a mean 2.08 Å. One O has 1 N at 1.46 Å and 3 Zr at 2.20 to 2.25 Å, and lies 0.86 Å from a site of O, which in the perfect crystal has 3 neighbours at a mean 2.08 Å.", "nearest_atoms_Å": ["O 0.38 -0.52 -0.35", "N -0.38 0.52 0.35", "Zr 1.11 1.56 -0.70", "Zr -1.75 -1.04 -0.23", "Zr 0.65 -0.57 1.89"]}, "Bader_charges_and_volumes_in_HSE06": "N -0.91 e and 10.9 Å³; O -0.92 e and 9.9 Å³", "elastic_dipole_eV": {"HSE06": [8.3, 5.7, 4.2, -0.4, 0.5, 0.4], "DD-r²SCAN": [9.6, 5.5, 6.9, -0.7, 0.1, 0.4], "r²SCAN": [9.3, 5.6, 6.6, -0.6, 0.1, 0.3]}, "relaxation_volume_Å3": {"HSE06": 4.7, "DD-r²SCAN": 7.0, "r²SCAN": 7.0}, "relaxation_volume_with_the_Fermi_level_at_the_conduction_band_Å3": {"HSE06": 5.3, "DD-r²SCAN": 6.7, "r²SCAN": 6.9}, "slopes_of_the_formation_energy": {"meV_per_%_of_biaxial_strain": {"(0 0 1)": {"HSE06": -99, "DD-r²SCAN": -81, "r²SCAN": -82}}, "meV_per_%_of_strain_under_uniaxial_stress": {"[1 0 0]": {"HSE06": -52, "DD-r²SCAN": -70, "r²SCAN": -65}}}}], "levels": [{"transition": "(+2/+1)", "above_the_valence_band_eV": {"HSE06": 2.11, "DD-r²SCAN": 2.49, "r²SCAN": 1.31}, "growth_of_its_distance_from_the_valence_band_meV_per_GPa": {"HSE06": -18, "DD-r²SCAN": -12, "r²SCAN": -12}, "growth_of_its_distance_from_the_conduction_band_meV_per_GPa": {"HSE06": 14, "DD-r²SCAN": 14, "r²SCAN": 12}}, {"transition": "(+1/-1)", "above_the_valence_band_eV": {"HSE06": 2.55, "DD-r²SCAN": 2.88, "r²SCAN": 1.76}, "growth_of_its_distance_from_the_valence_band_meV_per_GPa": {"HSE06": 7, "DD-r²SCAN": 17, "r²SCAN": 15}, "growth_of_its_distance_from_the_conduction_band_meV_per_GPa": {"HSE06": -11, "DD-r²SCAN": -15, "r²SCAN": -14}}], "agreement_of_the_methods": "Each of the defect's volumes and slopes has 3 methods. Of the 16 that aren't close to zero, they agree on every sign, and their range is a median 27% of the largest size. They differ on the order of the charges' volumes. With r²SCAN in a supercell of 288 sites with its own shape and k-point, the relaxation volume of the charge +2 is 3.7 Å³ against 4.0, which differs by 3% of the host's volume per atom. Its dipole's components change by up to 0.5 eV and its principal values by 0.3, of at most 11.0. With r²SCAN in a supercell of 288 sites with its own shape and k-point, the relaxation volume of the charge +1 is 2.1 Å³ against 2.2, which differs by 1% of the host's volume per atom. Its dipole's components change by up to 0.2 eV and its principal values by 0.2, of at most 9.7. With r²SCAN in a supercell of 288 sites with its own shape and k-point, the relaxation volume of the charge -1 is 6.9 Å³ against 7.0, which differs by 1% of the host's volume per atom. Its dipole's components change by up to 0.1 eV and its principal values by 0.1, of at most 9.3.", "series_in_HSE06": {"hydrostatic_pressure": {"volume_change_%": [-1.5, 0.0, 1.5], "pressure_GPa": [2.91, 0.0, -3.05], "band_gap_eV": [5.294, 5.296, 5.311], "charge_+2": {"change_in_formation_energy_meV": [85, 0, -115], "the_same_at_the_conduction_band_meV": [81, 0, -85], "mean_distance_from_N_to_its_2_nearest_O_Å": [1.344, 1.345, 1.346]}, "charge_+1": {"change_in_formation_energy_meV": [45, 0, -51], "the_same_at_the_conduction_band_meV": [43, 0, -36], "mean_distance_from_N_to_its_2_nearest_O_Å": [1.444, 1.447, 1.449]}, "charge_-1": {"change_in_formation_energy_meV": [109, 0, -76], "mean_distance_from_N_to_its_1_nearest_O_Å": [1.463, 1.462, 1.461]}, "(+2/+1)_above_the_valence_band_eV": [2.071, 2.111, 2.175], "(+1/-1)_above_the_valence_band_eV": [2.581, 2.549, 2.537]}, "biaxial_strain_on_(0 0 1)": {"strain_%": [-2.0, -1.0, 0.0, 1.0, 2.0], "stress_GPa": [-8.19, -4.09, 0.0, 3.97, 7.74], "volume_change_per_unit_strain": 1.05, "band_gap_eV": [5.553, 5.396, 5.296, 5.226, 5.17], "rise_of_the_valence_top_beyond_its_mean_slope_meV": [-42, -12, 0, -10, -36], "charge_+2": {"change_in_formation_energy_meV": [142, 71, 0, -93, -204], "the_same_at_the_conduction_band_meV": [656, 271, 0, -234, -456], "mean_distance_from_N_to_its_2_nearest_O_Å": [1.343, 1.344, 1.345, 1.346, 1.346]}, "charge_+1": {"change_in_formation_energy_meV": [172, 76, 0, -71, -142], "the_same_at_the_conduction_band_meV": [429, 175, 0, -142, -269], "mean_distance_from_N_to_its_2_nearest_O_Å": [1.441, 1.444, 1.447, 1.449, 1.45]}, "charge_-1": {"change_in_formation_energy_meV": [234, 107, 0, -93, -178], "mean_distance_from_N_to_its_1_nearest_O_Å": [1.464, 1.463, 1.462, 1.46, 1.458]}, "(+2/+1)_above_the_valence_band_eV": [2.141, 2.115, 2.111, 2.133, 2.172], "(+1/-1)_above_the_valence_band_eV": [2.58, 2.565, 2.549, 2.538, 2.531]}, "uniaxial_stress_along_[1 0 0]": {"strain_%": [-1.0, 0.0, 1.0], "stress_GPa": [-2.3, 0.0, 2.43], "volume_change_per_unit_strain": 0.47, "band_gap_eV": [5.296, 5.296, 5.285], "charge_+2": {"change_in_formation_energy_meV": [-12, 0, 6], "the_same_at_the_conduction_band_meV": [-13, 0, -17], "mean_distance_from_N_to_its_2_nearest_O_Å": [1.345, 1.345, 1.345]}, "charge_+1": {"change_in_formation_energy_meV": [-11, 0, 11], "the_same_at_the_conduction_band_meV": [-11, 0, 0], "mean_distance_from_N_to_its_2_nearest_O_Å": [1.445, 1.447, 1.448]}, "charge_-1": {"change_in_formation_energy_meV": [55, 0, -48], "mean_distance_from_N_to_its_1_nearest_O_Å": [1.462, 1.462, 1.461]}, "(+2/+1)_above_the_valence_band_eV": [2.112, 2.111, 2.117], "(+1/-1)_above_the_valence_band_eV": [2.582, 2.549, 2.519]}}, "run_times": ["HSE06 relaxation and search for lower states of the perfect supercell, in the DFT code (144 atoms): 37 s on one H200.", "HSE06 relaxation and search for lower states, in the DFT code, 3 runs (145 atoms): 30 to 41 s each on one H200.", "HSE06 relaxations and searches for lower states under strain of the perfect supercell, in the DFT code, 2 runs (144 atoms): 54 to 107 s each on one H100.", "HSE06 relaxations and searches for lower states under strain of the perfect supercell, in the DFT code (144 atoms): 51 s on one H200.", "HSE06 relaxations and searches for lower states under strain, in the DFT code, 3 runs (145 atoms): 213 to 237 s each on one H200.", "DD-r²SCAN relaxation and search for lower states of the perfect supercell, in the DFT code (144 atoms): 49 s on one H200.", "DD-r²SCAN relaxation and search for lower states, in the DFT code, 2 runs (145 atoms): 44 to 51 s each on one H200.", "DD-r²SCAN relaxation and search for lower states, in the DFT code (145 atoms): 52 s on one H100.", "r²SCAN relaxation and search for lower states of the perfect supercell, in the DFT code (144 atoms): 147 s on 8 vCPUs (AMD EPYC).", "r²SCAN relaxation and search for lower states, in the DFT code, 3 runs (145 atoms): 256 to 302 s each on 8 vCPUs (AMD EPYC, Intel Xeon).", "r²SCAN relaxation and search for lower states of the perfect supercell, in the DFT code (288 atoms): 646 s on 32 vCPUs (Intel Xeon).", "r²SCAN relaxation and search for lower states, in the DFT code, 3 runs (289 atoms): 349 to 458 s each on 32 vCPUs (AMD EPYC, Intel Xeon)."]}